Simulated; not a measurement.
{"formula": "La2PtGa8", "space_group": "P4/mmm", "property": "Bader charges", "method": {"name": "r²SCAN, with Bader's analysis of the density", "program": "our DFT code", "known_error": "In our tests on over 100 crystals, our DFT code's and VASP's mean charges of an element differed by 0.01 e in the median, and by about 0.3 e at most, in perchlorates, where our DFT code's match a calculation with all the electrons."}, "notes": ["Sites are numbered by element in the order of the structure's list, and are given only where an element's atoms differ by 0.05 e or more.", "A Bader charge is not an oxidation state: in a salt it's usually smaller, and in an alloy it also counts how the atoms share the space.", "Our own script averages the atoms' charges, and gives any maximum of the density on a bond between two like atoms of a non-metal or metalloid to those atoms.", "Electrons between the atoms, as in an electride, count as an atom's unless the density has a maximum there.", "The values leave out spin–orbit coupling."], "values": {"mean_charges_e": {"La": 1.26, "Pt": -1.4, "Ga": -0.14}, "charges_of_unlike_sites_e": {"Ga1": -0.41, "Ga2": -0.43, "Ga3": 0.14}, "mean_basin_volumes_Å3": {"La": 21.3, "Pt": 23.5, "Ga": 20.0}}, "structure": {"cell": {"a": 4.433, "c": 11.518}, "sites": [["La", "2g", 0, 0, 0.305], ["Pt", "1a", 0, 0, 0], ["Ga", "2e", 0, 0.5, 0.5], ["Ga", "2h", 0.5, 0.5, 0.2914], ["Ga", "4i", 0, 0.5, 0.1181]], "relaxed_in": "r²SCAN", "starting_structure": "a guess, made by putting other elements into a structure that a learned potential had relaxed, and scaling its cell"}, "ground_state": {"method": "r²SCAN", "program": "our DFT code", "energy_above_hull_meV_per_atom": 157, "magnetic_order": "none"}, "run_times": {"this_property": ["Our DFT code, r²SCAN single point with Bader charges (11 atoms, 384 k-points): 30 s on 4 vCPUs (AMD EPYC)."]}}